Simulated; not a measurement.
{"property": "how strain changes a point defect's energies", "host": "zinc-blende CdTe", "formula": "CdTe", "defect": "F on a site of Te", "symbol": "F_Te", "method": "Plane-wave PAW DFT, in a supercell of 256 sites with one k-point away from Γ, Gaussian smearing of 0.01 eV and no symmetry, at 0 K and without vibrations, dispersion or spin–orbit coupling. Each charge starts from its own lowest site, structure and spin, which a search of many sites, rebonded shapes and random moves had found in r²SCAN and HSE06, without strain and with an older build. HSE06 relaxed the atoms to 0.005 eV/Å without strain, and to 0.01 at each strain of the series. DD-r²SCAN and r²SCAN each moved the atoms again, without strain. Each method has its own lattice and elastic constants, and its cutoff's middle is 510 eV in HSE06, 570 eV in DD-r²SCAN and 570 eV in r²SCAN. DD-r²SCAN is a dielectric-dependent global hybrid on r²SCAN, whose 13.3% of exact exchange is the inverse of r²SCAN's optical permittivity. Each relaxed cell was searched for lower electronic states. A strained one starts from the unstrained structure and magnetic order, so another form may come lower under strain. Dipoles come from the stress less the perfect supercell's, averaged over the defect's own symmetry. Charged formation energies have Kumagai and Oba's correction, with r²SCAN's static permittivity and its slope in the strain. Their dipoles take the band edge's own slope, in place of the program's estimated offset.", "known_error": "Against measurements, and as a share of their mean size, HSE06 missed the volumes of 12 dopants in Si, Ge, GaAs and diamond by 20% on average, the pressure shifts of 16 levels in Si, Ge, GaAs and InP by 19%, and the traceless dipoles of 6 defects in Si and diamond by 26%, with every clear sign right. Most of those levels' shifts are largely the band's own. No other host was checked, and so no oxide or nitride.", "definitions": "Strain and stress are positive in tension. The conventional cell's a lies along x and its b in the plane of x and y, and tensors are listed as xx, yy, zz, yz, xz and xy. The elastic dipole is minus the formation energy's slope in the strain, with the atoms' chemical potentials fixed. The relaxation volume is that energy's slope in the pressure, where 1 Å³ is 6.24 meV/GPa. It's the crystal's change of volume at a fixed number of sites. An atom's listed neighbours are only its nearest, and may leave out bonds that are over about a tenth longer. A charged defect's values depend on where its electrons go, and have the Fermi level tied to the valence band's top unless they name the conduction band. Where a strain splits either edge, dipoles and slopes take its mean, while the series takes the highest valence state and the lowest conduction one. Under biaxial strain the crystal is a film on the named plane with a free face, and under uniaxial stress a bar along the named direction with free sides, both by linear elasticity. Slopes are for the printed orientation under each equivalent plane or direction. The series takes at each sign the one that lowers the energy most, as if the defect could turn. Each charge is oriented and turned by itself, so the difference of two charges' printed slopes needn't be a level's.", "notes": [], "host_crystal": {"space_group": "F-43m", "a_b_c_Å": {"HSE06": [6.564, 6.564, 6.564], "DD-r²SCAN": [6.542, 6.542, 6.542], "r²SCAN": [6.557, 6.557, 6.557]}, "volume_per_atom_Å3": {"HSE06": 35.35, "DD-r²SCAN": 34.99, "r²SCAN": 35.25}, "bulk_modulus_GPa": {"HSE06": 40, "DD-r²SCAN": 42, "r²SCAN": 40}, "elastic_constants_in_HSE06_GPa": {"C11": 52, "C12": 33, "C44": 20}, "band_gap_eV": {"HSE06": 1.5, "DD-r²SCAN": 1.83, "r²SCAN": 1.17}, "gap_under_pressure_meV_per_GPa": {"HSE06": 86.0, "DD-r²SCAN": 83.1, "r²SCAN": 79.6}, "dipole_to_add_per_unit_charge_for_the_conduction_band_in_HSE06_eV": [3.4, 3.4, 3.4, 0.0, 0.0, 0.0]}, "states": [{"charge": 1, "net_spin_μB": 0, "structure_in_HSE06": {"point_group_within_0.04_Å": "mm2", "in_words": "One F has 2 Cd at 2.22 Å, and lies 0.97 Å from a site of Te, which in the perfect crystal has 4 neighbours at a mean 2.84 Å. The host's other largest moves are Cd by 0.64 Å and Cd by 0.64 Å.", "nearest_atoms_Å": ["F 0.00 0.00 0.00", "Cd -1.47 -1.47 0.78", "Cd 1.47 1.47 0.78", "Cd 2.01 -2.01 -2.97", "Cd -2.01 2.01 -2.97"]}, "Bader_charges_and_volumes_in_HSE06": "F -0.80 e and 21.1 Å³; the perfect host's Cd +0.63 e and 24.9 Å³; the perfect host's Te -0.63 e and 45.7 Å³", "elastic_dipole_eV": {"HSE06": [1.1, 1.1, 2.7, 0.0, 0.0, -2.6], "DD-r²SCAN": [0.7, 0.7, 2.4, 0.0, 0.0, -2.4], "r²SCAN": [0.6, 0.6, 2.2, 0.0, 0.0, -2.4]}, "relaxation_volume_Å3": {"HSE06": 6.6, "DD-r²SCAN": 4.9, "r²SCAN": 4.6}, "relaxation_volume_with_the_Fermi_level_at_the_conduction_band_Å3": {"HSE06": 20.4, "DD-r²SCAN": 18.3, "r²SCAN": 17.3}, "slopes_of_the_formation_energy": {"meV_per_%_of_biaxial_strain": {"(0 0 1)": {"HSE06": 14, "DD-r²SCAN": 17, "r²SCAN": 17}, "(0 1 0), (1 0 0)": {"HSE06": -24, "DD-r²SCAN": -21, "r²SCAN": -20}}, "meV_per_%_of_strain_under_uniaxial_stress": {"[1 1 0]": {"HSE06": 33, "DD-r²SCAN": 33, "r²SCAN": 32}, "[1 -1 0]": {"HSE06": -19, "DD-r²SCAN": -16, "r²SCAN": -15}, "[1 0 -1], [0 1 1], [0 1 -1], [1 0 1]": {"HSE06": -12, "DD-r²SCAN": -11, "r²SCAN": -10}}}}, {"charge": -1, "net_spin_μB": 0, "structure_in_HSE06": {"point_group_within_0.04_Å": "mm2", "in_words": "One F lies between the sites, with 2 Cd at 2.20 Å. A site of Te, which in the perfect crystal has 4 neighbours at a mean 2.84 Å, is empty, with 2 Cd at 2.10 to 2.12 Å and 2 Cd at 2.81 Å from its middle. The host's other largest moves are Cd by 0.93 Å, Cd by 0.91 Å, Te by 0.39 Å and Te by 0.39 Å.", "nearest_atoms_Å": ["F 0.00 0.66 0.00", "Cd 0.98 -2.24 -0.98", "Cd -0.99 -2.24 1.00", "Cd -1.52 1.15 -1.52", "Cd 1.52 1.15 1.52", "Te -3.02 -0.80 3.02", "Te 3.02 -0.80 -3.02"]}, "Bader_charges_and_volumes_in_HSE06": "F -0.82 e and 18.4 Å³", "elastic_dipole_eV": {"HSE06": [-9.7, -5.4, -9.7, 0.0, 0.8, 0.0], "DD-r²SCAN": [-10.9, -6.7, -10.9, 0.0, 0.9, 0.0], "r²SCAN": [-10.9, -6.9, -10.9, 0.0, 0.9, 0.0]}, "relaxation_volume_Å3": {"HSE06": -33.5, "DD-r²SCAN": -36.5, "r²SCAN": -38.0}, "relaxation_volume_with_the_Fermi_level_at_the_conduction_band_Å3": {"HSE06": -47.3, "DD-r²SCAN": -49.8, "r²SCAN": -50.8}, "slopes_of_the_formation_energy": {"meV_per_%_of_biaxial_strain": {"(0 0 1), (1 0 0)": {"HSE06": 26, "DD-r²SCAN": 30, "r²SCAN": 32}, "(0 1 0)": {"HSE06": 123, "DD-r²SCAN": 129, "r²SCAN": 125}}, "meV_per_%_of_strain_under_uniaxial_stress": {"[1 1 0], [1 -1 0], [0 1 1], [0 1 -1]": {"HSE06": 13, "DD-r²SCAN": 15, "r²SCAN": 16}, "[1 0 -1]": {"HSE06": 69, "DD-r²SCAN": 73, "r²SCAN": 72}, "[1 0 1]": {"HSE06": 52, "DD-r²SCAN": 55, "r²SCAN": 54}}}}], "levels": [{"transition": "(+1/-1)", "above_the_valence_band_eV": {"HSE06": 1.47, "DD-r²SCAN": 1.47, "r²SCAN": 1.07}, "growth_of_its_distance_from_the_valence_band_meV_per_GPa": {"HSE06": -125, "DD-r²SCAN": -129, "r²SCAN": -133}, "growth_of_its_distance_from_the_conduction_band_meV_per_GPa": {"HSE06": 211, "DD-r²SCAN": 212, "r²SCAN": 213}}], "agreement_of_the_methods": "Each of the defect's volumes and slopes has 3 methods. Of the 16 that aren't close to zero, they agree on every sign, and their range is a median 13% of the largest size. They agree on the order of the charges' volumes.", "series_in_HSE06": {"hydrostatic_pressure": {"volume_change_%": [-1.5, 0.0, 1.5], "pressure_GPa": [0.61, 0.0, -0.57], "band_gap_eV": [1.553, 1.501, 1.45], "charge_+1": {"change_in_formation_energy_meV": [20, 0, -28], "the_same_at_the_conduction_band_meV": [72, 0, -80], "mean_distance_from_F_to_its_2_nearest_Cd_Å": [2.217, 2.22, 2.225]}, "charge_-1": {"change_in_formation_energy_meV": [-134, 0, 115], "mean_distance_from_F_to_its_2_nearest_Cd_Å": [2.198, 2.204, 2.21]}, "(+1/-1)_above_the_valence_band_eV": [1.396, 1.473, 1.545], "notes": ["At +1.5%, (+1/-1) lies in the conduction band, so the charge -1 isn't stable in the gap there, though the supercell holds it."]}, "biaxial_strain_on_(0 0 1)_unless_another_is_named": {"strain_%": [-2.0, -1.0, 0.0, 1.0, 2.0], "stress_GPa": [-0.88, -0.43, 0.0, 0.41, 0.79], "volume_change_per_unit_strain": 0.7, "band_gap_eV": [1.487, 1.497, 1.501, 1.428, 1.357], "rise_of_the_valence_top_beyond_its_mean_slope_meV": [56, 27, 0, 48, 92], "what_spin–orbit_coupling_would_add_to_that_rise_meV": [2, 1, 0, -23, -42], "charge_+1": {"plane": ["(0 0 1)", "(0 0 1)", null, "(0 1 0)", "(0 1 0)"], "change_in_formation_energy_meV": [14, 10, 0, 20, 29], "the_same_at_the_conduction_band_meV": [0, 5, 0, -53, -115], "mean_distance_from_F_to_its_2_nearest_Cd_Å": [2.209, 2.214, 2.22, 2.22, 2.219]}, "charge_-1": {"plane": ["(0 1 0)", "(0 1 0)", null, "(0 0 1)", "(0 0 1)"], "change_in_formation_energy_meV": [-324, -155, 0, -25, -48], "mean_distance_from_F_to_its_2_nearest_Cd_Å": [2.19, 2.196, 2.204, 2.205, 2.207]}, "(+1/-1)_above_the_valence_band_eV": [1.304, 1.391, 1.473, 1.45, 1.434], "notes": ["At +1% and +2%, (+1/-1) lies in the conduction band, so the charge -1 isn't stable in the gap there, though the supercell holds it."]}, "uniaxial_stress_along_[1 1 0]_unless_another_is_named": {"strain_%": [-1.0, 0.0, 1.0], "stress_GPa": [-0.42, 0.0, 0.41], "volume_change_per_unit_strain": 0.35, "band_gap_eV": [1.472, 1.501, 1.465], "rise_of_the_valence_top_beyond_its_mean_slope_meV": [40, 0, 24], "what_spin–orbit_coupling_would_add_to_that_rise_meV": [-18, 0, -5], "charge_+1": {"direction": ["[1 1 0]", null, "[1 -1 0]"], "change_in_formation_energy_meV": [6, 0, 2], "the_same_at_the_conduction_band_meV": [-23, 0, -35], "mean_distance_from_F_to_its_2_nearest_Cd_Å": [2.214, 2.22, 2.219]}, "charge_-1": {"direction": ["[1 0 -1]", null, "[1 1 0]"], "change_in_formation_energy_meV": [-112, 0, -14], "mean_distance_from_F_to_its_2_nearest_Cd_Å": [2.204, 2.204, 2.206]}, "(+1/-1)_above_the_valence_band_eV": [1.414, 1.473, 1.465]}}, "run_times": ["HSE06 relaxation and search for lower states of the perfect supercell, in the DFT code (256 atoms): 231 s on one H200.", "HSE06 relaxation and search for lower states, in the DFT code, 2 runs (256 atoms): 285 to 320 s each on one H100.", "HSE06 relaxations and searches for lower states under strain of the perfect supercell, in the DFT code, 6 runs (256 atoms): 427 to 849 s each on one H200.", "HSE06 relaxations and searches for lower states under strain, in the DFT code, 2 runs (256 atoms): 2,070 to 2,209 s each on one H100.", "DD-r²SCAN relaxation and search for lower states of the perfect supercell, in the DFT code (256 atoms): 334 s on one H200.", "DD-r²SCAN relaxation and search for lower states, in the DFT code, 2 runs (256 atoms): 411 to 444 s each on one H100.", "r²SCAN relaxation and search for lower states of the perfect supercell, in the DFT code (256 atoms): 602 s on 32 vCPUs (AMD EPYC).", "r²SCAN relaxation and search for lower states, in the DFT code, 2 runs (256 atoms): 1,504 to 1,549 s each on 32 vCPUs (AMD EPYC 9755)."]}